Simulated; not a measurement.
{"material": "P6₃/mmc Zr₂InN(0001) on I-42d SiO₂(101)", "family": "metals on semiconductors and insulators", "design": {"substrate": "SiO2 I-42d", "film": "Zr2InN", "fit": 1}, "method": "One abrupt interface between two stoichiometric slabs in vacuum, at 0 K, with the film strained to the substrate. Indices are on the axes of each space group's standard setting. Each crystal was relaxed beforehand in r²SCAN+rVV10 in VASP. The learned potential PET-MAD ranked its faces and endings, and with D3 chose the arrangement, and but for magnetic metals and some other magnets set the film's thinning and inner displacements and each slab's far face, which DFT holds as they are. r²SCAN+rVV10 in our DFT code (PAW, 480 eV, dipole correction) relaxed up to 6 Å on each side of the interface, and the same atoms of each slab alone, for up to three pairs of endings. The values are those of the pair with the highest work of separation less the cost of its two cuts, which is the potential's. That pair's bare substrate is then looked up in a table, made once beforehand, of the slabs that this library's calculations relaxed for the same cut of that face. The lowest in the same cell and on the same k-mesh is taken, unless one on another mesh, or in a smaller cell that tiles this one, is clearly lower. Any with more paired anions is passed over. The table's slab is run as it stands, in this cell and on this k-mesh, and here it's 0.64 J/m² lower than the search's own. So the work of separation, the substrate's bare levels and the dipole are that slab's. The bare film is the search's own, and may not be its lowest. The field that carries the joined cell's band edges to the interface is still fitted with the search's own slab. Band edges are those of the unstrained bulk crystals in HSE06, plus any spin–orbit shift, lined up by the atoms' potentials in each slab's middle, and followed to the interface along any field there.", "check_against_measurements": {"summary": "The barriers were compared with published measurements on 249 pairs, whatever face was measured and with a pair's two barriers related by its measured gap, and were 0.45 eV off for electrons and 0.53 for holes (root mean square), with the largest misses on wide gaps. Their differences between two substrates under one metal beat predicting none, though for electrons only narrowly without the gaps of over 5 eV, but those between two metals on one substrate didn't: they were 0.44 eV off against 0.38, though 70% of those measured at 0.2 eV or more had the right sign. The works were compared with those of 62 pairs, mostly from liquid drops on ceramics or glass and then raised by 28% (the median by which the solid metals' calculated surface energies exceed their liquids' measured surface tensions), and were 0.76 J/m² too high on average, most of all on nitrides, SiC and diamond, and their differences were worse than predicting none (1.04 against 0.54 J/m²). The dipole is unchecked. Where two metals' barriers were calculated to differ by 0.65 eV or more, the measured difference was typically a third of that, so a ranking of metals is the calculation's, and may not hold in real contacts. The 25 electron barriers that were calculated at 0.6 eV or less, with 1.5 eV or more for holes, were 0.5 eV too low on average. About a fifth of the library was added after this comparison: most of its magnets, ordered alloys and semimetals, every crystal of over 24 atoms, and those with Pr, Nd or a noble gas. Eleven electron barriers with those metals, seven of them Cr's, were then 0.77 eV off, or 0.43 without Cr on BN, which was 2.2 eV too low. Three more were stopped unfinished.", "properties": {"electron barrier": {"bar": "missed, with an error in a change of substrate of 0.63 eV, against a bar of 0.40 and 1.31 for predicting no change", "least_change_taken_as_resolved": "0.65 eV"}, "hole barrier": {"bar": "missed, with an error in a change of substrate of 0.80 eV, against a bar of 0.40 and 1.71 for predicting no change", "least_change_taken_as_resolved": "0.8 eV"}}, "failed": {"a barrier's change between two metals on one substrate": "an error of 0.44 eV, against a bar of 0.40 and 0.38 for predicting no change", "work of separation": "an error in a change of 1.04 J/m², against a bar of 0.45 and 0.54 for predicting no change"}}, "known_limit": "Against measurements of liquid metals on crystals with a gap, this method's works of separation did worse than predicting no change. They are those of ideal, clean faces, and can be many times the measured ones, above all on diamond, SiC and nitrides. Our DFT code often warns that a k-mesh, which is shifted off Γ, lacks the crystal's symmetry. For 107 bulk crystals with that warning, the HSE06 gaps were within 0.1 eV of VASP's. Its effect on the slabs is untested.", "warnings": ["Nothing tests how far the two crystals would react in time, or whether this interface could be grown. Other faces, endings or oxygen contents can give very different values."], "caution": "Some of these results are doubtful; see the notes after them.", "substrate": {"formula": "SiO2", "space_group": "I-42d", "lattice_lengths_A": [4.886, 4.886, 7.298], "face": "(101)", "cells_in_the_ending": 2, "outer_planes_before_relaxing": "O, O at 0.4 Å, Si₂O at 0.9 Å, O₂ at 2.5 Å", "on_the_relaxed_bare_face": "each element's outermost atom lies at a depth of 0.0 Å for O and 1.2 Å for Si", "hse06_gap_eV": 7.83, "r2scan_rvv10_gap_without_spin_orbit_coupling_eV": 6.53, "spin_orbit_coupling_included": false, "bare_ionisation_energy_eV": 9.44, "bare_electron_affinity_eV": 1.62}, "film": {"formula": "Zr2InN", "space_group": "P6_3/mmc", "lattice_lengths_A": [3.285, 3.285, 14.876], "face": "(0001)", "cells_in_the_ending": 1, "outer_planes_before_relaxing": "Zr, N at 1.3 Å, Zr at 2.5 Å", "on_the_relaxed_bare_face": "each element's outermost atom lies at a depth of 0.0 Å for Zr, 1.2 Å for N and 4.9 Å for In", "note": "The lattice lengths are the unstrained crystal's, and the bare levels the strained film's.", "bare_work_function_eV": 4.6}, "fit": "9 cells of Zr₂InN(0001) on 4 of SiO₂(101), with [2-1-10] along [010], in 85.8 Å² and 192 atoms; the film is strained by +2.9% and −0.9% in the plane and −0.8% along its normal", "values": {"electron_barrier_eV": 2.71, "hole_barrier_eV": 5.12, "work_of_separation_J_per_m2": 2.43, "shortest_distance_across_A": 2.11, "interface_dipole_eV": 0.27}, "standard_errors": {"electron_barrier_eV": 0.11, "hole_barrier_eV": 0.11, "interface_dipole_eV": 0.11}, "definitions": {"electron_barrier_eV": "The substrate's conduction edge less the Fermi level.", "hole_barrier_eV": "The Fermi level less the substrate's valence edge.", "work_of_separation_J_per_m2": "The energy to part the interface into two relaxed slabs, with the film still strained.", "shortest_distance_across_A": "The shortest distance between an atom of the substrate and one of the film.", "interface_dipole_eV": "How far joining raises the film's levels against the substrate's, from where a common vacuum level puts them.", "standard_errors": "Rough allowances for tied endings, a field in a slab, charge in r²SCAN's bands or a semimetal's gap on the k-mesh. They aren't statistical, and leave out the method's own error."}, "search": ["the learned potential PET-MAD, with D3's dispersion, relaxed 64 placings of 4 pairs of endings, and has a work of separation of 2.91 J/m² for this one, against its own bare slabs", "SiO₂(101) is made neutral by a partly filled outer plane, and ends, before relaxing and in 2 cells of its face, in O, O at 0.4 Å, Si₂O at 0.9 Å, O₂ at 2.5 Å", "Zr₂InN ends, before relaxing and in one cell of its face, in Zr, N at 1.3 Å, Zr at 2.5 Å"], "other_endings": ["with SiO₂ ending in O, Si₂O₂ at 1.6 Å, O₂ at 2.0 Å, Si₂O₂ at 2.5 Å, the search's own cells rank 1.50 J/m² behind in the same DFT, and that pair was taken no further"], "bonding": "shortest distance across 2.11 Å (Zr–O, the film's atom first); contacts within 1.17 times their covalent radii and 0.7 Å of both atoms' shortest: Zr–O 19.8 per nm² at 2.11–2.52 Å, Zr–Si 11.7 per nm² at 2.65–2.88 Å", "structure": {"cell_A": [[-9.771, 0.0, 0.0], [-4.886, -8.782, 0.0], [0.0, 0.0, 48.0]], "symbols": "O O O Si Si O O Si Si O O O O O O Si Si O O Si Si O O O O O O Si Si O O Si Si O O O O O O Si Si O O Si Si O O O O O O Si Si O O Si Si O O O O O O Si Si O O Si Si O O O O O O Si Si O O Si Si O O O O O O Si Si O O Si Si O O O O O O Si Si O O Si Si O O O O O O Si Si O O Si Si O O O In Zr N Zr In Zr N Zr In Zr N Zr In Zr N Zr In Zr N Zr In Zr N Zr In Zr N Zr In Zr N Zr In Zr N Zr In Zr N Zr In Zr N Zr In Zr N Zr In Zr N Zr In Zr N Zr In Zr N Zr In Zr N Zr In Zr N Zr In Zr N Zr", "substrate_atoms": 120, "positions_from_the_learned_potential_A": [[-6.3, -6.92, 6.67], [-8.24, -8.44, 7.99], [-10.79, -8.55, 8.87], [-6.86, -7.49, 7.97], [-4.39, -0.12, 9.06], [-7.19, -6.42, 9.23], [-9.21, -1.66, 9.57], [-9.93, -2.28, 10.9], [-7.55, -6.69, 10.74], [-6.27, -3.33, 10.75], [-8.85, -7.89, 10.67], [-7.99, -5.33, 11.47], [-5.64, -0.98, 11.68], [-8.73, -2.9, 11.76], [-6.38, -7.28, 11.69], [-7.43, -3.83, 11.79], [-5.13, -8.26, 11.87], [-6.8, -3.68, 13.27], [-9.24, -8.07, 13.27], [-9.77, -8.15, 14.79], [-7.33, -3.76, 14.79], [-6.11, -0.42, 14.86], [-8.55, -4.81, 14.86], [-7.86, -2.32, 15.3], [-5.41, -6.72, 15.3], [-8.55, -8.62, 15.74], [-6.11, -4.23, 15.74], [-7.33, -0.89, 15.81], [-4.89, -5.28, 15.81], [-6.8, -0.97, 17.33], [-9.24, -5.36, 17.33], [-9.77, -5.44, 18.85], [-7.33, -1.04, 18.85], [-6.11, -6.49, 18.92], [-8.55, -2.1, 18.92], [-7.86, -8.39, 19.36], [-5.41, -4.0, 19.36], [-8.55, -5.9, 19.8], [-6.11, -1.51, 19.8], [-7.33, -6.95, 19.87], [-4.89, -2.56, 19.87], [-6.8, -7.03, 21.39], [-9.24, -2.64, 21.39], [-9.82, -2.74, 22.89], [-7.32, -7.08, 22.92], [-6.21, -3.67, 22.88], [-8.6, -8.07, 22.99], [-7.79, -5.65, 23.52], [-5.47, -1.22, 23.37], [-8.62, -3.19, 23.9], [-6.13, -7.61, 23.87], [-7.33, -4.16, 23.92], [-4.91, -8.66, 23.81], [-6.65, -4.11, 25.4], [-9.27, -8.74, 25.42], [-4.47, -0.41, 26.95], [-6.28, -3.88, 26.95], [-6.3, -5.41, 27.81], [-4.51, -7.44, 27.42], [-7.96, -0.71, 27.63], [-11.19, -6.92, 6.67], [-13.12, -8.44, 7.99], [-5.91, -8.55, 8.87], [-11.75, -7.49, 7.97], [-9.27, -0.12, 9.06], [-12.08, -6.42, 9.23], [-4.33, -1.66, 9.57], [-5.05, -2.28, 10.9], [-12.43, -6.69, 10.74], [-11.16, -3.33, 10.75], [-13.74, -7.89, 10.67], [-3.1, -5.33, 11.47], [-0.75, -0.98, 11.68], [-3.85, -2.9, 11.76], [-11.27, -7.28, 11.69], [-2.54, -3.83, 11.79], [-10.02, -8.26, 11.87], [-11.69, -3.68, 13.27], [-14.13, -8.07, 13.27], [-4.89, -8.15, 14.79], [-2.44, -3.76, 14.79], [-1.22, -0.42, 14.86], [-3.66, -4.81, 14.86], [-2.97, -2.32, 15.3], [-10.3, -6.72, 15.3], [-13.44, -8.62, 15.74], [-10.99, -4.23, 15.74], [-2.44, -0.89, 15.81], [-9.77, -5.28, 15.81], [-1.92, -0.97, 17.33], [-4.36, -5.36, 17.33], [-4.89, -5.44, 18.85], [-2.44, -1.04, 18.85], [-10.99, -6.49, 18.92], [-3.66, -2.1, 18.92], [-12.74, -8.39, 19.36], [-10.3, -4.0, 19.36], [-3.66, -5.9, 19.8], [-1.22, -1.51, 19.8], [-12.21, -6.95, 19.87], [-9.77, -2.56, 19.87], [-11.69, -7.03, 21.39], [-4.36, -2.64, 21.39], [-4.96, -2.66, 22.87], [-12.26, -7.09, 22.89], [-11.05, -3.78, 23.03], [-13.49, -8.13, 22.87], [-12.81, -5.66, 23.42], [-10.38, -1.29, 23.31], [-3.78, -3.15, 23.85], [-11.07, -7.55, 23.89], [-2.56, -4.2, 23.91], [-9.83, -8.58, 23.9], [-11.96, -4.21, 25.5], [-9.15, -0.13, 25.27], [-9.42, -0.24, 26.84], [-2.71, -3.9, 26.99], [-12.45, -5.45, 27.86], [-10.61, -8.27, 27.72], [-7.99, -8.41, 27.78], [-4.49, -2.66, 41.33], [-2.87, -1.65, 38.85], [-2.87, -3.6, 37.64], [-4.5, -2.63, 36.38], [-2.87, -1.62, 33.93], [-4.5, -2.61, 31.44], [-2.87, -3.6, 30.27], [-2.87, -1.7, 28.86], [-7.75, -2.66, 41.33], [-6.13, -1.65, 38.85], [-6.13, -3.6, 37.64], [-7.76, -2.63, 36.38], [-6.13, -1.62, 33.93], [-7.72, -2.62, 31.51], [-6.12, -3.59, 30.24], [-6.21, -1.67, 28.79], [-11.0, -2.66, 41.33], [-9.38, -1.65, 38.85], [-9.38, -3.6, 37.64], [-11.01, -2.63, 36.38], [-9.38, -1.62, 33.93], [-11.05, -2.61, 31.52], [-9.39, -3.58, 30.43], [-9.38, -1.75, 29.01], [-7.75, -8.51, 41.33], [-6.13, -7.51, 38.85], [-1.24, -0.67, 37.64], [-7.76, -8.48, 36.38], [-6.13, -7.48, 33.93], [-7.72, -8.52, 31.5], [-1.27, -0.7, 30.19], [-6.14, -7.5, 28.88], [-11.0, -8.51, 41.33], [-9.38, -7.51, 38.85], [-4.5, -0.67, 37.64], [-11.01, -8.48, 36.38], [-9.38, -7.48, 33.93], [-11.02, -8.52, 31.49], [-4.49, -0.73, 30.2], [-9.34, -7.48, 29.21], [-14.26, -8.51, 41.33], [-12.64, -7.51, 38.85], [-7.76, -0.67, 37.64], [-14.27, -8.48, 36.38], [-12.64, -7.48, 33.93], [-14.28, -8.48, 31.41], [-7.74, -0.69, 30.26], [-12.61, -7.56, 28.8], [-6.12, -5.58, 41.33], [-4.5, -4.58, 38.85], [-4.5, -6.53, 37.64], [-6.13, -5.55, 36.38], [-4.5, -4.55, 33.93], [-6.1, -5.58, 31.49], [-4.47, -6.55, 30.12], [-4.5, -4.56, 28.98], [-9.37, -5.58, 41.33], [-7.76, -4.58, 38.85], [-7.76, -6.53, 37.64], [-9.38, -5.55, 36.38], [-7.76, -4.55, 33.93], [-9.37, -5.58, 31.55], [-7.67, -6.55, 30.29], [-7.81, -4.55, 29.12], [-12.63, -5.58, 41.33], [-11.01, -4.58, 38.85], [-11.01, -6.53, 37.64], [-12.64, -5.55, 36.38], [-11.01, -4.55, 33.93], [-12.66, -5.6, 31.48], [-11.08, -6.58, 30.26], [-10.96, -4.58, 29.14]], "relaxed_positions_A": [[-6.3, -6.92, 6.67], [-8.24, -8.44, 7.99], [-10.79, -8.55, 8.87], [-6.86, -7.49, 7.97], [-4.39, -0.12, 9.06], [-7.19, -6.42, 9.23], [-9.21, -1.66, 9.57], [-9.93, -2.28, 10.9], [-7.55, -6.69, 10.74], [-6.27, -3.33, 10.75], [-8.85, -7.89, 10.67], [-7.99, -5.33, 11.47], [-5.64, -0.98, 11.68], [-8.73, -2.9, 11.76], [-6.38, -7.28, 11.69], [-7.43, -3.83, 11.79], [-5.13, -8.26, 11.87], [-6.8, -3.68, 13.27], [-9.24, -8.07, 13.27], [-9.77, -8.15, 14.79], [-7.33, -3.76, 14.79], [-6.11, -0.42, 14.86], [-8.55, -4.81, 14.86], [-7.86, -2.32, 15.3], [-5.41, -6.72, 15.3], [-8.55, -8.62, 15.74], [-6.11, -4.23, 15.74], [-7.33, -0.89, 15.81], [-4.89, -5.28, 15.81], [-6.8, -0.97, 17.33], [-9.24, -5.36, 17.33], [-9.77, -5.44, 18.85], [-7.33, -1.04, 18.85], [-6.11, -6.49, 18.92], [-8.55, -2.1, 18.92], [-7.86, -8.39, 19.36], [-5.41, -4.0, 19.36], [-8.55, -5.9, 19.8], [-6.11, -1.51, 19.8], [-7.33, -6.95, 19.87], [-4.89, -2.56, 19.87], [-6.8, -7.03, 21.39], [-9.24, -2.64, 21.39], [-9.81, -2.74, 22.9], [-7.34, -7.08, 22.92], [-6.17, -3.71, 22.93], [-8.62, -8.07, 22.93], [-7.81, -5.64, 23.48], [-5.43, -1.24, 23.38], [-8.6, -3.17, 23.87], [-6.14, -7.62, 23.86], [-7.33, -4.17, 23.96], [-4.92, -8.67, 23.81], [-6.73, -4.16, 25.45], [-9.2, -8.7, 25.39], [-4.38, -0.39, 26.94], [-6.41, -3.82, 27.02], [-6.27, -5.36, 27.82], [-4.5, -7.36, 27.36], [-7.97, -0.7, 27.61], [-11.19, -6.92, 6.67], [-13.12, -8.44, 7.99], [-5.91, -8.55, 8.87], [-11.75, -7.49, 7.97], [-9.27, -0.12, 9.06], [-12.08, -6.42, 9.23], [-4.33, -1.66, 9.57], [-5.05, -2.28, 10.9], [-12.43, -6.69, 10.74], [-11.16, -3.33, 10.75], [-13.74, -7.89, 10.67], [-3.1, -5.33, 11.47], [-0.75, -0.98, 11.68], [-3.85, -2.9, 11.76], [-11.27, -7.28, 11.69], [-2.54, -3.83, 11.79], [-10.02, -8.26, 11.87], [-11.69, -3.68, 13.27], [-14.13, -8.07, 13.27], [-4.89, -8.15, 14.79], [-2.44, -3.76, 14.79], [-1.22, -0.42, 14.86], [-3.66, -4.81, 14.86], [-2.97, -2.32, 15.3], [-10.3, -6.72, 15.3], [-13.44, -8.62, 15.74], [-10.99, -4.23, 15.74], [-2.44, -0.89, 15.81], [-9.77, -5.28, 15.81], [-1.92, -0.97, 17.33], [-4.36, -5.36, 17.33], [-4.89, -5.44, 18.85], [-2.44, -1.04, 18.85], [-10.99, -6.49, 18.92], [-3.66, -2.1, 18.92], [-12.74, -8.39, 19.36], [-10.3, -4.0, 19.36], [-3.66, -5.9, 19.8], [-1.22, -1.51, 19.8], [-12.21, -6.95, 19.87], [-9.77, -2.56, 19.87], [-11.69, -7.03, 21.39], [-4.36, -2.64, 21.39], [-4.93, -2.69, 22.89], [-12.26, -7.11, 22.9], [-11.02, -3.81, 23.03], [-13.5, -8.14, 22.86], [-12.78, -5.68, 23.43], [-10.4, -1.29, 23.28], [-3.72, -3.17, 23.84], [-11.07, -7.59, 23.88], [-2.51, -4.23, 23.96], [-9.8, -8.59, 23.9], [-11.87, -4.25, 25.52], [-9.17, -0.15, 25.26], [-9.39, -0.16, 26.86], [-2.6, -3.86, 27.04], [-12.46, -5.42, 27.84], [-10.56, -8.31, 27.66], [-7.94, -8.39, 27.75], [-4.47, -2.67, 41.33], [-2.85, -1.67, 38.85], [-2.85, -3.62, 37.64], [-4.48, -2.65, 36.39], [-2.85, -1.64, 33.93], [-4.48, -2.63, 31.48], [-2.85, -3.64, 30.28], [-2.91, -1.75, 28.89], [-7.72, -2.67, 41.33], [-6.11, -1.67, 38.85], [-6.1, -3.62, 37.64], [-7.73, -2.65, 36.39], [-6.11, -1.64, 33.93], [-7.71, -2.62, 31.5], [-6.12, -3.61, 30.27], [-6.14, -1.68, 28.82], [-10.98, -2.67, 41.33], [-9.36, -1.67, 38.85], [-9.36, -3.62, 37.64], [-10.99, -2.65, 36.39], [-9.36, -1.64, 33.93], [-11.01, -2.61, 31.5], [-9.37, -3.56, 30.35], [-9.35, -1.7, 29.02], [-7.72, -8.53, 41.33], [-6.11, -7.52, 38.85], [-1.22, -0.69, 37.64], [-7.73, -8.5, 36.39], [-6.11, -7.5, 33.93], [-7.7, -8.54, 31.47], [-1.27, -0.7, 30.15], [-6.09, -7.52, 28.86], [-10.98, -8.53, 41.33], [-9.36, -7.52, 38.85], [-4.48, -0.69, 37.64], [-10.99, -8.5, 36.39], [-9.36, -7.5, 33.93], [-11.0, -8.53, 31.48], [-4.49, -0.7, 30.21], [-9.35, -7.46, 29.17], [-14.24, -8.53, 41.33], [-12.62, -7.52, 38.85], [-7.73, -0.69, 37.64], [-14.25, -8.5, 36.39], [-12.62, -7.5, 33.93], [-14.25, -8.49, 31.4], [-7.71, -0.7, 30.25], [-12.63, -7.5, 28.84], [-6.1, -5.6, 41.33], [-4.48, -4.6, 38.85], [-4.48, -6.55, 37.64], [-6.1, -5.57, 36.39], [-4.48, -4.57, 33.93], [-6.07, -5.6, 31.49], [-4.46, -6.53, 30.12], [-4.5, -4.54, 28.99], [-9.35, -5.6, 41.33], [-7.73, -4.6, 38.85], [-7.73, -6.55, 37.64], [-9.36, -5.57, 36.39], [-7.73, -4.57, 33.93], [-9.36, -5.6, 31.54], [-7.64, -6.61, 30.26], [-7.81, -4.61, 29.21], [-12.61, -5.6, 41.33], [-10.99, -4.6, 38.85], [-10.99, -6.55, 37.64], [-12.62, -5.57, 36.39], [-10.99, -4.57, 33.93], [-12.65, -5.6, 31.49], [-11.08, -6.62, 30.24], [-10.93, -4.61, 29.21]], "largest_force_eV_per_A": 0.059}, "notes_on_the_results": {"warnings": ["The slab of SiO₂ carries a field, by which its levels are put 0.71 eV higher at the interface than in its middle. The values are less sure for that.", "Alone, the slab of SiO₂ has states deep in its gap, as a face that isn't fully reconstructed does. Its bare levels, the dipole and the work may therefore be far from a real surface's, and so may the line-up where the crystals hardly bond.", "The joined cell has rearranged, moving an atom of O in SiO₂ by 2.4 Å, and another search could end elsewhere.", "Alone, the slab of SiO₂ has rearranged, moving an atom of O by 3.2 Å. Its bare levels are that slab's, and the work is measured against it.", "The method joins the film to the table's slab again only where under 0.5 J/m² of work is left, so this joined cell is the search's own, and may not be the lowest. A lower one would have a higher work, and could have another line-up and dipole.", "The comparison with measurements had each search's own bare slabs and joined cell, so it doesn't test a work that is found this way."]}, "run_times": ["structure search with the learned potential PET-MAD and D3 (192 atoms): 540 s on 16 vCPUs (AMD EPYC).", "r²SCAN+rVV10 potentials and edges of a bulk crystal in our DFT code (6 atoms): 6 s on 16 vCPUs (AMD EPYC).", "HSE06 band edges of a bulk crystal in our DFT code (6 atoms): 8 s on 16 vCPUs (AMD EPYC).", "r²SCAN+rVV10 relaxation of a slab in our DFT code, 5 runs (72 to 192 atoms): 66 to 649 s each on 16 vCPUs (AMD EPYC, Intel Xeon).", "r²SCAN+rVV10 single point of a slab in our DFT code, 2 runs (192 atoms): 167 to 361 s each on 60 vCPUs (AMD EPYC).", "r²SCAN+rVV10 single point of a slab in our DFT code, 3 runs (72 to 120 atoms): 64 to 945 s each on 16 vCPUs (AMD EPYC, Intel Xeon).", "r²SCAN+rVV10 single point of the table's slab in our DFT code (120 atoms): 81 s on 16 vCPUs (AMD EPYC).", "HSE06 band edges of SiO₂, at listed points and over the zone, in our DFT code (6 atoms): 9 s on 16 vCPUs (AMD EPYC)."]}